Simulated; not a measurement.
{"formula": "LaNi10Si2", "space_group": "Immm", "property": "plasma frequency and Fermi velocity", "method": {"name": "r²SCAN", "program": "The DFT code and BoltzTraP2 26.3.1", "known_error": "In our tests on 28 metals, its plasma frequencies missed the measured ones by 13% in the median and were mostly too high, most of all in the magnets Fe and FeSn, at 1.7 and 2.6 times the measured."}, "notes": ["BoltzTraP2 interpolated the bands from 1462 irreducible k-points. The sums over the Fermi surface are at 300 K, without spin–orbit coupling. The plasma frequency is Drude's, unscreened. All electrons are taken to have one mean free path λ, which isn't calculated. Correlations that make electrons heavier are left out.", "These are the figures of the magnetic order that is given, and can change much with that order."], "caution": "The crystal's structure or ground state is in some doubt; see the notes after the results.", "structure": {"cell": {"a": 4.708, "b": 7.994, "c": 8.383}, "sites": [["La", "2a", 0, 0, 0], ["Ni", "4g", 0, 0.3482, 0], ["Ni", "4h", 0, 0.2864, 0.5], ["Ni", "4i", 0, 0, 0.358], ["Ni", "8k", 0.25, 0.25, 0.25], ["Si", "4j", 0.5, 0, 0.2588]], "relaxed_in": "r²SCAN", "starting_structure": "a guess, made by putting other elements into a known structure and scaling its cell"}, "values": {"plasma_frequency_eV": 2.59, "rms_fermi_velocity_1e5_m_per_s": 2.08, "resistivity_times_mean_free_path_1e-16_ohm_m2": 17.2, "lowest_plasma_frequency_eV": 2.28, "highest_plasma_frequency_eV": 2.77, "resistivity_times_mean_free_path_along_best_axis_1e-16_ohm_m2": 14.7, "resistivity_times_mean_free_path_along_worst_axis_1e-16_ohm_m2": 21.7, "spin_polarisation_of_current_percent": 7}, "ground_state": {"method": "r²SCAN", "program": "dft", "energy_above_hull_meV_per_atom": 82, "magnetic_order": "ferromagnetic", "kind_of_order_is_decided_in_this_method": false}, "notes_on_the_results": {"notes": ["The plasma frequency is 2.77 eV along a, 2.69 along c and 2.28 along b, with a root mean square of 2.59.", "The resistivity times λ is 14.7 × 10⁻¹⁶ Ω m² along a, 16.5 along c and 21.7 along b, with a harmonic mean of 17.2.", "The mean plasma frequency is 1.89 eV for the majority spin and 1.76 eV for the minority spin, which add in squares. In these sums the two spins have 0.22 and 0.50 states per eV and atom, with root-mean-square velocities of 2.77 and 1.70 × 10⁵ m/s. With one relaxation time, the current's spin polarisation is 7%, in favour of the majority spin.", "The remaining notes are on the crystal's structure and ground state.", "Another structure of this formula, one built by analogy with a form of TbNi₁₀Si₂, in space group P4/nmm, lies 40 meV per atom below the crystal.", "The magnetic order is undecided, since the lowest states are too close to rank with confidence. DFT often gives a metal weak moments that the real one lacks, so this one's may not be real."]}, "run_times": {"this_property": ["r²SCAN single point with band energies, 11 runs (13 atoms, 576 k-points, spin-polarised): from 40 s (bands at 296 k-points) to 98 s (bands at 365 k-points) on 16 vCPUs, summing to 12 min.", "BoltzTraP2, band interpolation and Boltzmann transport, 4 runs (13 atoms, 22 bands): from 5 s (89 irreducible k-points) to 18 s (1,462 irreducible k-points) on 4 vCPUs (AMD EPYC), summing to 38 s.", "Together these used 3.2 vCPU-hours."]}}